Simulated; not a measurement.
{"material": "Fm-3m SnTe(111) on P3₁21 Se(10-10)", "family": "junctions of semiconductors and insulators", "design": {"substrate": "Se", "film": "SnTe", "fit": 1}, "method": "One abrupt interface between two stoichiometric slabs in vacuum, at 0 K, with the film strained to the substrate. Indices are on the axes of each space group's standard setting. Each crystal was relaxed beforehand in r²SCAN+rVV10 in VASP. The learned potential PET-MAD ranked its faces and endings, and with D3 chose the arrangement, and but for magnetic metals and some other magnets set the film's thinning and inner displacements and each slab's far face, which DFT holds as they are. r²SCAN+rVV10 in our DFT code (PAW, 480 eV, dipole correction) relaxed up to 6 Å on each side of the interface, and the same atoms of each slab alone, for up to three pairs of endings. The values are those of the pair with the highest work of separation less the cost of its two cuts, which is the potential's less what the bare slabs gain in DFT. Band edges are those of the unstrained bulk crystals in HSE06, plus any spin–orbit shift, lined up by the atoms' potentials in each slab's middle, and followed to the interface along any field there. The spin–orbit shifts of SnTe are HSE06's own, on that build. They're how far the whole zone's edges move, against the mean potential, when the coupling is turned on. The spin–orbit shifts of Se are from r²SCAN in VASP.", "check_against_measurements": {"summary": "The valence offsets were compared with published measurements on 103 pairs, whatever face was measured, and the conduction offsets on 40, many of them derived from measured gaps. They were 0.91 and 0.93 eV off (root mean square). Half of the valence offsets were within 0.38 eV, but 19 missed by over 1 eV, and the worst by 3.9 eV. Sorted afterwards, those with a face that is said to be made neutral by a partly filled plane, or with a warning of a field, did no better than predicting no change, and those with a gap of over 6 eV were about 1.2 eV off. The work and the dipole are unchecked. About a fifth of the library was added after this comparison: most of its magnets, ordered alloys and semimetals, every crystal of over 24 atoms, and those with Pr, Nd or a noble gas.", "properties": {"valence offset": {"bar": "missed, with a mean error in a change of 0.92 eV, against a bar of 0.35 and 1.76 for predicting no change", "least_change_taken_as_resolved": "0.95 eV"}, "conduction offset": {"bar": "missed, with a mean error in a change of 0.70 eV, against a bar of 0.35 and 1.42 for predicting no change", "least_change_taken_as_resolved": "0.95 eV"}}}, "known_limit": "Our DFT code often warns that a k-mesh, which is shifted off Γ, lacks the crystal's symmetry. For 107 bulk crystals with that warning, the HSE06 gaps were within 0.1 eV of VASP's. Its effect on the slabs is untested.", "warnings": ["Nothing tests how far the two crystals would react in time, or whether this interface could be grown. Other faces, endings or oxygen contents can give very different values."], "caution": "Some of these results are doubtful; see the notes after them.", "substrate": {"formula": "Se", "space_group": "P3_121", "lattice_lengths_A": [4.312, 4.312, 5.031], "face": "(10-10)", "cells_in_the_ending": 1, "outer_planes_before_relaxing": "Se, Se at 0.9 Å, Se at 1.7 Å", "hse06_gap_eV": 1.58, "r2scan_rvv10_gap_without_spin_orbit_coupling_eV": 1.09, "spin_orbit_coupling_included": true, "bare_ionisation_energy_eV": 5.42, "bare_electron_affinity_eV": 3.85}, "film": {"formula": "SnTe", "space_group": "Fm-3m", "lattice_lengths_A": [6.337, 6.337, 6.337], "face": "(111)", "cells_in_the_ending": 2, "outer_planes_before_relaxing": "Sn, Te₂ at 1.8 Å", "on_the_relaxed_bare_face": "each element's outermost atom lies at a depth of 0.0 Å for Sn and 1.4 Å for Te", "note": "The lattice lengths are the unstrained crystal's, and the bare levels the strained film's.", "hse06_gap_eV": null, "r2scan_rvv10_gap_without_spin_orbit_coupling_eV": 0.06, "spin_orbit_coupling_included": true, "bare_ionisation_energy_eV": null, "bare_electron_affinity_eV": null}, "fit": "4 cells of SnTe(111) on 3 of Se(10-10), with [1-10] along [1-210], in 65.1 Å² and 110 atoms; the film is strained by −2.8% and −3.8% in the plane and +4.0% along its normal", "values": {"valence_offset_eV": null, "conduction_offset_eV": null, "work_of_separation_J_per_m2": 0.35, "shortest_distance_across_A": 2.79, "interface_dipole_eV": -0.41, "alignment": null}, "standard_errors": {}, "definitions": {"valence_offset_eV": "The film's valence edge less the substrate's.", "conduction_offset_eV": "The film's conduction edge less the substrate's.", "work_of_separation_J_per_m2": "The energy to part the interface into two relaxed slabs, with the film still strained.", "shortest_distance_across_A": "The shortest distance between an atom of the substrate and one of the film.", "interface_dipole_eV": "How far joining raises the film's levels against the substrate's, from where a common vacuum level puts them."}, "search": ["the learned potential PET-MAD, with D3's dispersion, relaxed 32 placings, and has a work of separation of 0.37 J/m² for this one", "Se ends, before relaxing and in one cell of its face, in Se, Se at 0.9 Å, Se at 1.7 Å", "SnTe(111) is made neutral by a partly filled outer plane, and ends, before relaxing and in 2 cells of its face, in Sn, Te₂ at 1.8 Å"], "other_endings": [], "bonding": "shortest distance across 2.79 Å (Sn–Se, the film's atom first); contacts within 1.17 times their covalent radii and 0.7 Å of both atoms' shortest: Sn–Se 3.1 per nm² at 2.79–2.99 Å", "structure": {"cell_A": [[4.312, 0.0, 0.0], [0.0, 15.094, 0.0], [0.0, 0.0, 64.0]], "symbols": "Se Se Se Se Se Se Se Se Se Se Se Se Se Se Se Se Se Se Se Se Se Se Se Se Se Se Se Se Se Se Se Se Se Se Se Se Se Se Se Se Se Se Se Se Se Se Se Se Se Se Se Se Se Se Sn Te Te Sn Sn Te Te Sn Sn Te Te Sn Sn Te Te Sn Sn Te Te Sn Sn Te Te Sn Sn Te Te Sn Sn Te Te Sn Sn Te Te Sn Sn Te Te Sn Sn Te Te Sn Sn Te Te Sn Sn Te Te Sn Sn Te Te Sn", "substrate_atoms": 54, "positions_from_the_learned_potential_A": [[2.6, 14.99, 7.72], [1.18, 1.6, 8.5], [2.62, 3.26, 9.41], [0.46, 15.08, 11.6], [3.33, 1.68, 12.44], [0.49, 3.35, 13.29], [2.65, 0.0, 15.33], [1.17, 1.68, 16.18], [2.65, 3.35, 17.03], [0.49, 0.0, 19.06], [3.33, 1.68, 19.91], [0.49, 3.35, 20.76], [2.65, 0.0, 22.79], [1.17, 1.64, 23.71], [2.58, 3.37, 24.51], [0.88, 15.0, 27.01], [3.79, 1.73, 27.68], [0.87, 3.6, 28.14], [2.6, 4.93, 7.72], [1.18, 6.63, 8.5], [2.62, 8.29, 9.41], [0.46, 5.02, 11.6], [3.33, 6.71, 12.44], [0.49, 8.39, 13.29], [2.65, 5.03, 15.33], [1.17, 6.71, 16.18], [2.65, 8.39, 17.03], [0.49, 5.03, 19.06], [3.33, 6.71, 19.91], [0.49, 8.39, 20.76], [2.65, 5.03, 22.79], [1.18, 6.73, 23.57], [2.6, 8.4, 24.49], [0.34, 5.24, 26.4], [3.14, 6.66, 27.42], [0.29, 8.4, 28.39], [2.6, 9.96, 7.72], [1.18, 11.66, 8.5], [2.62, 13.32, 9.41], [0.46, 10.05, 11.6], [3.33, 11.74, 12.44], [0.49, 13.42, 13.29], [2.65, 10.06, 15.33], [1.17, 11.74, 16.18], [2.65, 13.42, 17.03], [0.49, 10.06, 19.06], [3.33, 11.74, 19.91], [0.49, 13.42, 20.76], [2.65, 10.06, 22.79], [1.23, 11.75, 23.72], [2.71, 13.43, 24.49], [0.42, 10.18, 26.79], [3.37, 11.88, 27.72], [0.51, 13.45, 28.76], [0.01, 8.68, 56.28], [0.01, 11.11, 54.68], [2.17, 7.32, 54.79], [0.02, 13.67, 52.62], [2.17, 9.88, 52.96], [0.01, 8.56, 50.82], [2.17, 12.35, 50.92], [0.01, 11.08, 48.96], [2.17, 7.31, 48.96], [0.01, 13.6, 47.06], [2.17, 9.82, 47.06], [0.01, 8.57, 45.16], [2.17, 12.34, 45.16], [0.01, 11.08, 43.26], [2.17, 7.31, 43.26], [0.01, 13.6, 41.35], [2.17, 9.82, 41.35], [0.01, 8.57, 39.45], [2.17, 12.34, 39.45], [0.01, 11.08, 37.55], [2.17, 7.31, 37.55], [0.02, 13.57, 35.68], [2.18, 9.82, 35.71], [0.05, 8.52, 33.51], [2.23, 12.26, 33.86], [0.05, 11.14, 31.84], [2.21, 7.27, 31.81], [2.3, 9.76, 30.18], [0.01, 1.14, 56.28], [0.01, 3.57, 54.68], [2.17, 14.86, 54.79], [0.02, 6.12, 52.62], [2.17, 2.33, 52.96], [0.01, 1.01, 50.82], [2.17, 4.8, 50.92], [0.01, 3.53, 48.96], [2.17, 14.86, 48.96], [0.01, 6.05, 47.06], [2.17, 2.28, 47.06], [0.01, 1.02, 45.16], [2.17, 4.79, 45.16], [0.01, 3.53, 43.26], [2.17, 14.86, 43.26], [0.01, 6.05, 41.35], [2.17, 2.28, 41.35], [0.01, 1.02, 39.45], [2.17, 4.79, 39.45], [0.01, 3.53, 37.55], [2.17, 14.86, 37.55], [4.3, 6.05, 35.65], [2.16, 2.29, 35.71], [0.01, 0.93, 33.64], [2.18, 4.78, 33.89], [4.26, 3.52, 31.93], [2.17, 14.75, 31.92], [2.16, 2.16, 30.39]], "relaxed_positions_A": [[2.6, 14.99, 7.72], [1.18, 1.6, 8.5], [2.62, 3.26, 9.41], [0.46, 15.08, 11.6], [3.33, 1.68, 12.44], [0.49, 3.35, 13.29], [2.65, 0.0, 15.33], [1.17, 1.68, 16.18], [2.65, 3.35, 17.03], [0.49, 0.0, 19.06], [3.33, 1.68, 19.91], [0.49, 3.35, 20.76], [2.65, 0.0, 22.79], [1.15, 1.64, 23.69], [2.57, 3.36, 24.52], [0.83, 14.98, 26.9], [3.71, 1.69, 27.55], [0.81, 3.56, 27.99], [2.6, 4.93, 7.72], [1.18, 6.63, 8.5], [2.62, 8.29, 9.41], [0.46, 5.02, 11.6], [3.33, 6.71, 12.44], [0.49, 8.39, 13.29], [2.65, 5.03, 15.33], [1.17, 6.71, 16.18], [2.65, 8.39, 17.03], [0.49, 5.03, 19.06], [3.33, 6.71, 19.91], [0.49, 8.39, 20.76], [2.65, 5.03, 22.79], [1.17, 6.73, 23.56], [2.58, 8.39, 24.51], [0.04, 5.26, 26.34], [2.57, 6.32, 27.26], [0.3, 8.51, 28.55], [2.6, 9.96, 7.72], [1.18, 11.66, 8.5], [2.62, 13.32, 9.41], [0.46, 10.05, 11.6], [3.33, 11.74, 12.44], [0.49, 13.42, 13.29], [2.65, 10.06, 15.33], [1.17, 11.74, 16.18], [2.65, 13.42, 17.03], [0.49, 10.06, 19.06], [3.33, 11.74, 19.91], [0.49, 13.42, 20.76], [2.65, 10.06, 22.79], [1.21, 11.74, 23.69], [2.7, 13.42, 24.48], [0.34, 10.15, 26.81], [3.29, 11.89, 27.65], [0.46, 13.46, 28.68], [0.07, 8.78, 56.2], [0.07, 11.21, 54.6], [2.23, 7.41, 54.72], [0.08, 13.76, 52.54], [2.23, 9.98, 52.88], [0.07, 8.65, 50.74], [2.23, 12.44, 50.84], [0.07, 11.18, 48.88], [2.23, 7.4, 48.88], [0.07, 13.69, 46.98], [2.23, 9.92, 46.98], [0.07, 8.66, 45.08], [2.23, 12.43, 45.08], [0.07, 11.18, 43.18], [2.23, 7.4, 43.18], [0.07, 13.69, 41.28], [2.23, 9.92, 41.28], [0.07, 8.66, 39.37], [2.23, 12.43, 39.37], [0.07, 11.18, 37.47], [2.23, 7.4, 37.47], [0.1, 13.68, 35.68], [2.25, 9.88, 35.67], [0.13, 8.61, 33.41], [2.28, 12.28, 33.76], [0.17, 11.23, 31.88], [2.29, 7.3, 31.74], [2.32, 9.71, 30.05], [0.07, 1.23, 56.2], [0.07, 3.66, 54.6], [2.23, 14.96, 54.72], [0.08, 6.22, 52.54], [2.23, 2.43, 52.88], [0.07, 1.1, 50.74], [2.23, 4.9, 50.84], [0.07, 3.63, 48.88], [2.23, 14.95, 48.88], [0.07, 6.15, 46.98], [2.23, 2.37, 46.98], [0.07, 1.11, 45.08], [2.23, 4.89, 45.08], [0.07, 3.63, 43.18], [2.23, 14.95, 43.18], [0.07, 6.15, 41.28], [2.23, 2.37, 41.28], [0.07, 1.11, 39.37], [2.23, 4.89, 39.37], [0.07, 3.63, 37.47], [2.23, 14.95, 37.47], [4.36, 6.16, 35.62], [2.21, 2.35, 35.63], [0.05, 0.96, 33.57], [2.22, 4.84, 33.89], [4.31, 3.61, 31.89], [2.2, 14.8, 31.81], [2.18, 2.24, 30.38]], "largest_force_eV_per_A": 0.052}, "notes_on_the_results": {"warnings": ["The slab of SnTe carries a field. The values are less sure for that.", "SnTe's bare levels, and so the dipole, are those of its partly filled plane, and may be far from a real surface's. So may the line-up, where the crystals hardly bond.", "Over the whole zone, and with spin–orbit coupling, HSE06 leaves SnTe next to no gap, so it has no band edges to line up.", "The joined cell has next to no gap in r²SCAN, so the offsets depend on how the states there are filled.", "The crystals have begun to react or mix, and the values include that. These atoms have lost at least half of their shortest bonds to their own crystal, and are bonded to the other: 1 Se of Se (from Se to Sn)."], "why_null": "Values of hse06_gap_eV, bare_ionisation_energy_eV, bare_electron_affinity_eV, valence_offset_eV, conduction_offset_eV and alignment that aren't known to be sound are left out."}, "run_times": ["structure search with the learned potential PET-MAD and D3 (110 atoms): 159 s on 16 vCPUs (AMD EPYC).", "r²SCAN+rVV10 potentials and edges of a bulk crystal in our DFT code, 2 runs (2 to 3 atoms): 4 to 14 s each on 16 vCPUs (AMD EPYC, Intel Xeon).", "HSE06 band edges of a bulk crystal in our DFT code, 2 runs (2 to 3 atoms): 4 to 12 s each on 16 vCPUs (AMD EPYC).", "r²SCAN+rVV10 relaxation of a slab in our DFT code, 3 runs (54 to 110 atoms): 64 to 1,184 s each on 16 vCPUs (AMD EPYC, Intel Xeon).", "r²SCAN+rVV10 single point of a slab in our DFT code, 3 runs (54 to 110 atoms): 32 to 329 s each on 16 vCPUs (AMD EPYC, Intel Xeon).", "HSE06 band edges of Se, at listed points and over the zone, in our DFT code (3 atoms): 19 s on 16 vCPUs (AMD EPYC).", "HSE06 band edges of SnTe, at listed points and over the zone, in our DFT code (2 atoms): 7 s on 16 vCPUs (AMD EPYC).", "HSE06 band edges of SnTe over the zone, without and with spin–orbit coupling, each started from r²SCAN, in our DFT code (2 atoms): 16 s on 16 vCPUs (Intel Xeon)."]}